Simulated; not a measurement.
{"series": "Competing phases: perovskite ANbO₃, stress-free", "what_changes": "A", "about": "These values are gathered from the members' own records, and the series may have further members that aren't given here. A pair of members is compared in the methods that have both. The methods disagree on it if two put it in opposite orders, each by more than any stated margin, and it's otherwise too close to tell if one is within that margin. Signs are counted likewise. A percentage is null where the mean size is within the margin. Agreement between methods doesn't show that they're right.", "quantities": [{"quantity": "the ilmenite-type phase's energy over the perovskite one's, in meV per formula unit", "methods_and_checks": ["DFT in VASP at 0 K, in small ordered cells, from structures that the learned potential PET-MAD proposed. Each functional has its own relaxations, but for HSE06, which is on the r²SCAN+rVV10 structures. For such cells it has no check against measurements."], "members": [{"member": "Ag", "r²SCAN+rVV10": 49.6, "PBEsol": -52.3, "LDA": 15.2, "HSE06": -116.6}, {"member": "K", "r²SCAN+rVV10": 257.6, "PBEsol": 116.7, "LDA": 269.9, "HSE06": 3.5}, {"member": "Na", "r²SCAN+rVV10": 44.8, "PBEsol": -4.2, "LDA": 69.6, "HSE06": -50.2}, {"member": "Rb", "note": "From some starts the learned potential relaxed the perovskite cell into another structure, which it put about 91 meV per formula unit lower, so that cell is probably only metastable.", "r²SCAN+rVV10": 16.1, "PBEsol": -102.5, "LDA": 59.9, "HSE06": -271.9}], "agreement": {"margin": 1.5, "all methods": {"on_each_member's_sign": {"agree": 1, "disagree": 3}, "on_each_pair's_order": {"agree": 4, "disagree": 2}}, "PBEsol against r²SCAN+rVV10": {"on_each_member's_sign": {"agree": 1, "disagree": 3}, "on_each_pair's_order": {"agree": 5, "disagree": 1}, "mean_difference": -103.0, "mean_absolute_difference_as_percent_of_the_mean_size": 111.5, "mean_absolute_difference_in_changes_between_members_as_percent_of_their_mean_size": 40.1}, "LDA against r²SCAN+rVV10": {"on_each_member's_sign": {"agree": 4, "disagree": 0}, "on_each_pair's_order": {"agree": 4, "disagree": 2}, "mean_difference": 11.6, "mean_absolute_difference_as_percent_of_the_mean_size": 31.3, "mean_absolute_difference_in_changes_between_members_as_percent_of_their_mean_size": 33.9}, "HSE06 against r²SCAN+rVV10": {"on_each_member's_sign": {"agree": 1, "disagree": 3}, "on_each_pair's_order": {"agree": 5, "disagree": 1}, "mean_difference": -201.0, "mean_absolute_difference_as_percent_of_the_mean_size": 218.2, "mean_absolute_difference_in_changes_between_members_as_percent_of_their_mean_size": 91.4}}}, {"quantity": "the 4H hexagonal phase's energy over the perovskite one's, in meV per formula unit", "methods_and_checks": ["DFT in VASP at 0 K, in small ordered cells, from structures that the learned potential PET-MAD proposed. Each functional has its own relaxations, but for HSE06, which is on the r²SCAN+rVV10 structures. For such cells it has no check against measurements."], "members": [{"member": "Ag", "r²SCAN+rVV10": 509.7, "PBEsol": 273.6, "LDA": 352.4, "HSE06": 275.6}, {"member": "K", "r²SCAN+rVV10": 526.3, "PBEsol": 425.3, "LDA": 590.2, "HSE06": 359.3}, {"member": "Na", "note": "The functionals end in different forms of the 4H hexagonal cell, whose framework's bonds number 22 in r²SCAN+rVV10, 24 in PBEsol and 24 in the LDA.", "r²SCAN+rVV10": 597.7, "PBEsol": 492.6, "LDA": 592.2, "HSE06": 467.0}, {"member": "Rb", "note": "From some starts the learned potential relaxed the perovskite cell into another structure, which it put about 91 meV per formula unit lower, so that cell is probably only metastable.", "r²SCAN+rVV10": 239.7, "PBEsol": 175.9, "LDA": 322.6, "HSE06": 76.6}], "agreement": {"margin": 1.5, "all methods": {"on_each_member's_sign": {"agree": 4, "disagree": 0}, "on_each_pair's_order": {"agree": 6, "disagree": 0}}, "PBEsol against r²SCAN+rVV10": {"on_each_member's_sign": {"agree": 4, "disagree": 0}, "on_each_pair's_order": {"agree": 6, "disagree": 0}, "mean_difference": -126.0, "mean_absolute_difference_as_percent_of_the_mean_size": 27.0, "mean_absolute_difference_in_changes_between_members_as_percent_of_their_mean_size": 47.8}, "LDA against r²SCAN+rVV10": {"on_each_member's_sign": {"agree": 4, "disagree": 0}, "on_each_pair's_order": {"agree": 6, "disagree": 0}, "mean_difference": -4.0, "mean_absolute_difference_as_percent_of_the_mean_size": 16.5, "mean_absolute_difference_in_changes_between_members_as_percent_of_their_mean_size": 72.4}, "HSE06 against r²SCAN+rVV10": {"on_each_member's_sign": {"agree": 4, "disagree": 0}, "on_each_pair's_order": {"agree": 6, "disagree": 0}, "mean_difference": -174.0, "mean_absolute_difference_as_percent_of_the_mean_size": 37.1, "mean_absolute_difference_in_changes_between_members_as_percent_of_their_mean_size": 28.8}}}, {"quantity": "the defect-pyrochlore phase's energy over the perovskite one's, in meV per formula unit", "methods_and_checks": ["DFT in VASP at 0 K, in small ordered cells, from structures that the learned potential PET-MAD proposed. Each functional has its own relaxations, but for HSE06, which is on the r²SCAN+rVV10 structures. For such cells it has no check against measurements."], "members": [{"member": "Ag", "note": "The defect-pyrochlore cell ends in another form in r²SCAN+rVV10 than in PBEsol and the LDA, so their values are for different structures, in which some distances differ by about 1.2 Å or more, even at one volume. The defect-pyrochlore cell is partly rebuilt, since in PBEsol and the LDA its framework has 2 bonds that the ideal phase lacks. The functionals end in different forms of the defect-pyrochlore cell, whose framework's bonds number 22 in r²SCAN+rVV10, 25 in PBEsol and 25 in the LDA.", "r²SCAN+rVV10": 369.0, "PBEsol": 182.7, "LDA": 250.8, "HSE06": 127.8}, {"member": "K", "r²SCAN+rVV10": 385.3, "PBEsol": 263.5, "LDA": 368.0, "HSE06": 170.9}, {"member": "Na", "note": "From some starts the learned potential relaxed the defect-pyrochlore cell into another structure, which it put about 127 meV per formula unit lower, so that cell is probably only metastable.", "r²SCAN+rVV10": 684.4, "PBEsol": 531.4, "LDA": 641.9, "HSE06": 478.2}, {"member": "Rb", "note": "From some starts the learned potential relaxed the perovskite cell into another structure, which it put about 91 meV per formula unit lower, so that cell is probably only metastable.", "r²SCAN+rVV10": 131.3, "PBEsol": 41.2, "LDA": 124.1, "HSE06": -79.9}], "agreement": {"margin": 1.5, "all methods": {"on_each_member's_sign": {"agree": 3, "disagree": 1}, "on_each_pair's_order": {"agree": 6, "disagree": 0}}, "PBEsol against r²SCAN+rVV10": {"on_each_member's_sign": {"agree": 4, "disagree": 0}, "on_each_pair's_order": {"agree": 6, "disagree": 0}, "mean_difference": -138.0, "mean_absolute_difference_as_percent_of_the_mean_size": 35.1, "mean_absolute_difference_in_changes_between_members_as_percent_of_their_mean_size": 19.1}, "LDA against r²SCAN+rVV10": {"on_each_member's_sign": {"agree": 4, "disagree": 0}, "on_each_pair's_order": {"agree": 6, "disagree": 0}, "mean_difference": -46.3, "mean_absolute_difference_as_percent_of_the_mean_size": 11.8, "mean_absolute_difference_in_changes_between_members_as_percent_of_their_mean_size": 21.4}, "HSE06 against r²SCAN+rVV10": {"on_each_member's_sign": {"agree": 3, "disagree": 1}, "on_each_pair's_order": {"agree": 6, "disagree": 0}, "mean_difference": -218.0, "mean_absolute_difference_as_percent_of_the_mean_size": 55.6, "mean_absolute_difference_in_changes_between_members_as_percent_of_their_mean_size": 6.5}}}]}